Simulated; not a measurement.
{"film": "amorphous In–Ga–Zn oxide (In:Ga:Zn = 5:1:3)", "defect": "one H in an oxygen vacancy", "series": "Single H atoms in oxygen vacancies in amorphous In–Ga–Zn oxide (In:Ga:Zn = 5:1:3), from site to site", "method": "Plane-wave PAW DFT in our DFT code, at the one k-point (¼, ¼, ¼) and at the film's own fixed lattice. r²SCAN found the structures, with the middle of a smooth cutoff at 330 eV in the searches and then at 540 eV. HSE06, DD-PBE0 and HISS are single points at those structures, at 510 eV. DD-PBE0 has 1/ε∞ = 0.255 of exact exchange, by the film's calculated ε∞, and HISS is a double range-separated hybrid. An even number of electrons was relaxed without spin, and then tested for a lower magnetic state in r²SCAN, but in the hybrids only at saddles with a narrow gap. \"HSE06, relaxed\" is no single point, but has each structure converged again in HSE06. At each charge DFT relaxed starting structures about the site, and for a full shell that stayed there a learned potential proposed more. The lowest form at the site was taken, which needn't be the lowest in the cell. Where hops were searched, it then settled, step by step, into any lower minimum that it reaches with its electrons kept, either over less than 0.2 eV or, if that minimum is no hop away, by a way no higher than its lowest hop. Values are for the settled form unless they say otherwise. Only forms with the H on metal were searched, and a hydroxyl beside trapped electrons may lie lower. Further electrons count as the defect's if a metal within 4.2 Å of the H has a good share of them, so their trap may be a new bond beside it. Some starts at −1 moved metals or an O by 1 to 3 Å to make room for one, and how fast such a form arises is unknown. The learned potential followed up only the first round of those starts, and only where that gave a new or lower form. A hop moves an O or H by over 1.5 Å to another site, or changes what an H is bonded to. It keeps any trapped electrons at every minimum and saddle on its way, and in r²SCAN has a barrier back of at least 0.15 eV. Its barrier is r²SCAN's highest saddle over the start, with no zero-point energy or correction for images. Where it has several, those within 0.1 eV of that one were tested too, and some lower ones, as where its prefactor is large. Its rate adds the waiting time over any of them that lengthens the wait by a quarter or more in some method. An untested one may still be the slowest. A rate is along that one way, and counts no time in any minimum but the start. A hop's end may fall further. A single hop may be undone, so these aren't the activation energies of diffusion. Climbing-image nudged elastic bands (NEBs) ran towards the likeliest neighbouring minima. A saddle was sought at each hump, and any that converged was relaxed down both sides, until saddles, or NEBs with no hump, joined the two ends, or a few rounds had run. The lowest hops found are given, with each sort of end in turn. Rates are from harmonic transition-state theory with quantum modes and no thermal expansion, times Skodje and Truhlar's tunnelling factor for a parabolic barrier. A prefactor is one saddle's rate divided by exp(−barrier/kT), so it includes the zero-point energy, which the barrier leaves out. Every method's rate has r²SCAN's prefactor, in which any other mode within 15 cm⁻¹ of zero counts as 15. The modes are the whole cell's, at the lower cutoff. Structures and charges are r²SCAN's. In, Ga and Zn count as bonded to O within 2.65, 2.35 and 2.5 Å, and to H within 2.45, 2.2 and 2.25. A bond to O is broken or made if it passes that by 0.15 Å on both sides. Coordinates are in Å from the O, the vacant site, the H or the middle of two H.", "film's_making": "The film is modelled by 6 cubic, periodic and stoichiometric cells of 168 atoms, with no surface and no hydrogen of their own. A learned potential cooled each from a melt, at 10 K/ps from 1,900 to 700 K, at no pressure. 2 more of this film's cells were dropped for beginning to crystallise. r²SCAN relaxed the cells to zero pressure, though a cube keeps a shear stress of about 1 GPa, and aged them: it put a vacancy (neutral, and +2) or a proton at each O, or a hydride beside each metal atom, relaxed, undid that and relaxed again, and kept any form that was over 0.04 eV lower with no O–O or metal–metal bond. A wider search can still find lower ones. A sputtered or ALD film isn't made so, and its structure may differ.", "known_errors": "At 34 sites r²SCAN's search was repeated with twice the effort and another seed. Of their 50 lowest barriers, 37 stayed within 0.05 eV. The rest moved by a median of 24%, and three several-fold, mostly as the defect began in another form. At the full cutoff and with opposite finite differences, 12 hops' r²SCAN prefactors moved by 0.08 of a decade (root mean square; 20%), but the harmonic approximation itself wasn't tested. Converged again in cells eight times as large, in r²SCAN at the lower cutoff, 61 barriers moved by 0.10 eV (root mean square; 12% of their mean), and most where the defect rearranges the film widely. Nine more had saddles whose filled level lay over r²SCAN's conduction edge or within 0.3 eV of it, and at least four of those ionised. Even with their electrons kept at the defect, the nine fell by 25% on average (17% in HSE06 at those structures), and two by over 75%. At the same structures, 31 r²SCAN barriers differed in VASP by 0.05 eV (root mean square; 6%). Against the RPA at the same structures, 36 barriers of defects with H were on average 12% lower in r²SCAN, and 7 to 8% in HSE06 and DD-PBE0, while HISS's scattered by 12%. For 24 of bare vacancies, the root mean square difference was 5% in HSE06 and DD-PBE0, 10% in r²SCAN and 14% in HISS.", "lab_check": "We found no measured barrier or rate that is known to be this defect's, so these values are unchecked. Models of films' anneals and transistors' drift that were built on like calculations have missed their tests against measurements.", "cell": {"atoms": "In40 Ga8 Zn24 O96", "side_Å": 12.89, "film's_density_g/cm³": 6.31}, "site": "cell 1, site 108 (In2GaZn), an O that was chosen at random, apart from its cell's others", "charges": [{"charge": "+1", "start": {"vacant_O_site_in_the_perfect_film": {"its_metals_(and_how_many_O_each_has)": "Ga at 1.92 Å (4 O), Zn at 2.14 Å (5 O), In at 2.26 Å (6 O), In at 2.28 Å (6 O)", "Bader_charge_e": -1.3, "electron's_potential_energy_over_the_mean_at_O_eV": -0.49}, "hydrogen_is": "H on metal", "hydrogen": [{"nearest_O_Å": 2.664, "its_metals": "Ga at 1.70 Å (3 O), In at 2.39 Å (5 O)", "Bader_charge_e": -0.5}]}, "search": "48 relaxations at neighbouring places, 37 NEBs and 32 saddles", "ionising": "It can give electrons to the conduction band, as it becomes a hydroxyl. In r²SCAN the lowest such way found has its top 2.21 eV over the start. That is only an upper bound, and has no rate, since the band lies well over its true edge at this k-point.", "hops": [{"hop": "from H on metal to a hydroxyl", "saddles_on_the_way": 1, "H_moves_Å": [3.19], "film's_change": {"furthest_move": "O by 0.38 Å"}, "saddle": {"its_unstable_mode_moves_most": "H", "hydrogen": [{"nearest_O_Å": 1.495, "its_metals": "Zn at 1.84 Å (3 O), In at 2.22 Å (5 O)", "Bader_charge_e": -0.09}], "atoms_within_3.5_Å_of_the_moving_H_xyz": "H 0.00 0.00 0.00; O 0.80 -0.61 1.10; Zn -0.71 1.28 -1.11; In -0.47 -2.16 0.21; Zn 2.40 -1.21 0.17; O 1.09 1.56 -2.09; O -2.21 -1.61 1.31; O -0.56 3.01 -0.15; O 1.38 -2.72 -0.66; In 1.39 -0.40 -2.91; O -0.84 1.16 2.98; Zn -1.84 -0.45 2.82; In 1.17 0.00 3.23; O 3.10 -0.37 -1.52; In -0.11 2.84 2.00", "imaginary_wavenumber_cm⁻¹": 1277}, "end": {"hydrogen_is": "a hydroxyl", "hydrogen": [{"nearest_O_Å": 0.967, "next_O_Å": 2.72, "between_those_O_Å": 3.03, "nearest_O's_metals": "Zn at 2.00 Å (4 O), In at 2.34 Å (6 O), In at 2.34 Å (5 O)", "Bader_charge_e": 0.56}], "trapped_electrons": {"of_the_highest_filled_level": "Ga with 3 O has 20% (and gains 0.68 e), In with 5 O has 8% (and gains 0.25 e), In with 5 O has 8% (and gains 0.21 e)", "closest_of_those_metals": "Ga–In at 2.72 Å, against 2.91 in the perfect film"}}, "end_over_the_start_eV": {"r²SCAN": -0.12, "HSE06": -0.1, "DD-PBE0": -0.08, "HISS": 0.11, "HSE06, relaxed": -0.11}, "barrier_eV": {"r²SCAN": 1.74, "HSE06": 1.91, "DD-PBE0": 1.94, "HISS": 2.25, "HSE06, relaxed": 1.9}, "barrier's_range_across_methods": {"eV": 0.51, "percent_of_their_mean": 26}, "zero-point_change_eV": -0.09, "rates": {"100 °C": {"prefactor_THz": 400.0, "log10_of_the_rate_per_second": {"r²SCAN": -8.9, "HSE06": -11.2, "DD-PBE0": -11.6, "HISS": -15.7, "HSE06, relaxed": -11.1}, "range_in_decades": 6.9, "H's_rate_over_D's": 4.0}, "250 °C": {"prefactor_THz": 120.0, "log10_of_the_rate_per_second": {"r²SCAN": -2.7, "HSE06": -4.3, "DD-PBE0": -4.6, "HISS": -7.6, "HSE06, relaxed": -4.3}, "range_in_decades": 4.9, "H's_rate_over_D's": 2.2}, "400 °C": {"prefactor_THz": 78.0, "log10_of_the_rate_per_second": {"r²SCAN": 0.9, "HSE06": -0.4, "DD-PBE0": -0.6, "HISS": -2.9, "HSE06, relaxed": -0.4}, "range_in_decades": 3.8, "H's_rate_over_D's": 1.8}}}, {"hop": "from H on metal to a hydroxyl", "saddles_on_the_way": 3, "H_moves_Å": [2.94], "film's_change": {"furthest_move": "O by 1.08 Å", "move_over_0.5_Å": "6 O and 2 Zn", "bonds_broken": "4 In–O and 2 Zn–O", "bonds_made": "4 In–O and 5 Zn–O"}, "saddle": {"its_unstable_mode_moves_most": "H", "hydrogen": [{"nearest_O_Å": 1.613, "its_metals": "Ga at 1.71 Å (3 O)", "Bader_charge_e": -0.09}], "atoms_within_3.5_Å_of_the_moving_H_xyz": "H 0.00 0.00 0.00; O -1.51 0.40 -0.42; Ga 0.49 -1.60 -0.32; O -1.12 -2.14 0.61; Zn 1.55 2.00 0.53; O 0.26 -1.47 -2.16; O -0.37 2.33 1.19; O 0.85 2.09 -1.43; Zn -1.98 1.29 1.34; Zn -0.89 2.67 -0.75; In 0.73 0.46 -2.89; Ga -1.27 -1.47 2.35; In -2.75 -1.30 -0.59; O 1.53 -3.08 0.33; O 0.38 -1.44 3.16", "imaginary_wavenumber_cm⁻¹": 1218}, "end": {"hydrogen_is": "a hydroxyl", "hydrogen": [{"nearest_O_Å": 0.966, "next_O_Å": 2.23, "between_those_O_Å": 2.69, "nearest_O's_metals": "In at 2.15 Å (6 O), Zn at 2.21 Å (4 O), Zn at 2.48 Å (5 O), In at 2.60 Å (6 O)", "Bader_charge_e": 0.56}], "trapped_electrons": {"of_the_highest_filled_level": "Ga with 3 O has 20% (and gains 0.73 e), In with 4 O has 9% (and gains 0.30 e), In with 5 O has 5% (and gains 0.19 e)", "closest_of_those_metals": "Ga–In at 2.82 Å, against 2.91 in the perfect film"}}, "end_over_the_start_eV": {"r²SCAN": -0.19, "HSE06": -0.13, "DD-PBE0": -0.11, "HISS": 0.15, "HSE06, relaxed": -0.14}, "barrier_eV": {"r²SCAN": 1.77, "HSE06": 2.0, "DD-PBE0": 2.03, "HISS": 2.41, "HSE06, relaxed": 1.99}, "barrier's_range_across_methods": {"eV": 0.63, "percent_of_their_mean": 31}, "zero-point_change_eV": -0.08, "rates": {"100 °C": {"prefactor_THz": 160.0, "log10_of_the_rate_per_second": {"r²SCAN": -9.7, "HSE06": -12.8, "DD-PBE0": -13.2, "HISS": -18.3, "HSE06, relaxed": -12.7}, "range_in_decades": 8.6, "H's_rate_over_D's": 2.8}, "250 °C": {"prefactor_THz": 57.0, "log10_of_the_rate_per_second": {"r²SCAN": -3.3, "HSE06": -5.5, "DD-PBE0": -5.8, "HISS": -9.4, "HSE06, relaxed": -5.4}, "range_in_decades": 6.1, "H's_rate_over_D's": 1.9}, "400 °C": {"prefactor_THz": 40.0, "log10_of_the_rate_per_second": {"r²SCAN": 0.3, "HSE06": -1.4, "DD-PBE0": -1.6, "HISS": -4.4, "HSE06, relaxed": -1.3}, "range_in_decades": 4.8, "H's_rate_over_D's": 1.6}}}, {"hop": "H moves among the metals", "saddles_on_the_way": 2, "H_moves_Å": [4.32], "film's_change": {"furthest_move": "O by 0.78 Å", "move_over_0.5_Å": "3 O, 1 Zn and 1 Ga", "bonds_broken": "1 In–O and 2 Zn–O", "bonds_made": "1 In–O and 1 Zn–O"}, "saddle": {"its_unstable_mode_moves_most": "H", "hydrogen": [{"nearest_O_Å": 2.302, "its_metals": "Ga at 1.70 Å (4 O), Zn at 1.86 Å (3 O)", "Bader_charge_e": -0.46}], "atoms_within_3.5_Å_of_the_moving_H_xyz": "H 0.00 0.00 0.00; Ga -0.09 -1.21 1.18; Zn -0.87 1.43 0.81; O 0.08 -2.23 -0.57; O -1.41 -0.07 1.91; O 0.69 2.32 0.21; O -0.18 0.14 -2.58; In -1.53 -1.27 -1.72; Zn 0.19 2.09 -1.71; O 1.56 -1.35 2.05; Ga 1.52 -2.54 -1.60; O -3.28 -0.63 -0.55; O -2.62 2.25 0.33", "imaginary_wavenumber_cm⁻¹": 125}, "end": {"hydrogen_is": "H on metal", "hydrogen": [{"nearest_O_Å": 2.358, "its_metals": "Zn at 1.68 Å (3 O), In at 1.92 Å (6 O), Zn at 2.13 Å (4 O)", "Bader_charge_e": -0.46}]}, "end_over_the_start_eV": {"r²SCAN": 2.04, "HSE06": 2.14, "DD-PBE0": 2.14, "HISS": 2.23, "HSE06, relaxed": 2.12}, "barrier_eV": {"r²SCAN": 2.48, "HSE06": 2.67, "DD-PBE0": 2.68, "HISS": 2.9, "HSE06, relaxed": 2.65}, "barrier's_range_across_methods": {"eV": 0.42, "percent_of_their_mean": 16}, "zero-point_change_eV": -0.02, "rates": {"100 °C": {"prefactor_THz": 14.0, "log10_of_the_rate_per_second": {"r²SCAN": -20.4, "HSE06": -22.9, "DD-PBE0": -23.0, "HISS": -26.1, "HSE06, relaxed": -22.6}, "range_in_decades": 5.7, "H's_rate_over_D's": 0.9}, "250 °C": {"prefactor_THz": 14.0, "log10_of_the_rate_per_second": {"r²SCAN": -10.7, "HSE06": -12.5, "DD-PBE0": -12.6, "HISS": -14.8, "HSE06, relaxed": -12.3}, "range_in_decades": 4.1, "H's_rate_over_D's": 1.0}, "400 °C": {"prefactor_THz": 15.0, "log10_of_the_rate_per_second": {"r²SCAN": -5.4, "HSE06": -6.8, "DD-PBE0": -6.9, "HISS": -8.6, "HSE06, relaxed": -6.6}, "range_in_decades": 3.2, "H's_rate_over_D's": 1.0}}}]}], "note_on_the_runs": "A run of rough relaxations has up to four, with the time of all and the steps of the longest.", "run_times": ["rough r²SCAN relaxations of a search, in our DFT code, 17 runs (168 atoms): 279 to 613 s each on 8 vCPUs (AMD EPYC).", "rough r²SCAN bands, with their saddles and descents, in our DFT code, 37 runs (168 atoms): 108 to 1,646 s each on 8 vCPUs (AMD EPYC, Intel Xeon).", "r²SCAN saddle search and single point, in our DFT code, 4 runs (168 atoms): 277 to 349 s each on 8 vCPUs (AMD EPYC).", "single points in HSE06, DD-PBE0, HISS, with the search for lower states, in our DFT code, 6 runs (168 atoms): 39 to 126 s each on one H200.", "HSE06 saddle search and single point, in our DFT code, 3 runs (168 atoms): 28 to 35 s each on one H200.", "r²SCAN relaxation and single point, in our DFT code, 3 runs (168 atoms): 263 to 363 s each on 8 vCPUs (AMD EPYC).", "HSE06 relaxation and single point, in our DFT code, 3 runs (168 atoms): 20 to 32 s each on one H200.", "the whole cell's rough r²SCAN force constants, by finite differences, in our DFT code, 4 runs (168 atoms): 178 to 440 s each on one H200."]}